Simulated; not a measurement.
{"formula": "AcAg2", "space_group": "P6/mmm", "property": "electric field gradients and quadrupole couplings", "method": {"name": "r²SCAN", "program": "dft", "known_error": "In our tests on 74 crystals, 83 quadrupole couplings of various elements lay typically 10% from the measured ones, and within 25% four times in five, though small ones can be far off."}, "notes": ["The gradients are for atoms at rest. Vzz is the tensor's principal value of largest size.", "We haven't compared a gradient at Ac with measurement, so the known error doesn't cover it.", "The values leave out spin–orbit coupling."], "caution": "Some of these results are doubtful; see the notes after them.", "values": {"sites": {"Ac": {"Vzz_1e21_V_per_m2": 6.02, "asymmetry": 0.0, "Vzz_axis": "along c"}, "Ag": {"Vzz_1e21_V_per_m2": 10.9, "asymmetry": 0.0}}}, "structure": {"cell": {"a": 4.812, "c": 4.059}, "sites": [["Ac", "1a", 0, 0, 0], ["Ag", "2d", "1/3", "2/3", 0.5]], "relaxed_in": "r²SCAN", "starting_structure": "a guess, made by putting other elements into another crystal's structure, and relaxing or resizing it with learned potentials"}, "ground_state": {"method": "r²SCAN", "program": "dft", "energy_above_hull_meV_per_atom": 0, "magnetic_order": "none"}, "notes_on_the_results": {"notes": ["At Ag, a coarser mesh of k-points may change the gradient by up to a quarter, or by 0.04 × 10²¹ V/m² where it is small."]}, "run_times": {"this_property": ["r²SCAN single point with electric field gradients (3 atoms, 14,812 k-points): 24 s on 16 vCPUs (Intel Xeon).", "r²SCAN single point with electric field gradients (3 atoms, 5,780 k-points): 36 s on 4 vCPUs (Intel Xeon).", "Together these used 8.8 vCPU-minutes."]}}